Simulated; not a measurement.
{"formula": "Fr2LiF3", "space_group": "C2/m", "property": "relaxed structure and formation energy", "method": {"name": "r²SCAN", "program": "dft", "known_error": "On oxides and halides in our tests, it missed measured formation enthalpies by 0.07 eV per atom and volumes by 1% on average."}, "notes": ["The values with spin–orbit coupling rest on a further run, with no atom moved. All the others leave it out.", "The hull is built from a list of measured and predicted phases of these elements, in the same method. Most of those were relaxed by a learned potential and then loosely by DFT, which in a few left the potential's cell as it was.", "A label such as Fr1 counts that element's sites, in the structure's order.", "The formation energy is relative to bcc Fr (a calculated form, as the solid has never been made), bcc Li and F₂ molecules.", "Rough estimates, from structures that learned potentials relaxed, put some other structures of this formula higher, and DFT didn't calculate them.", "Nearly all the compounds of Fr from which the hull is built are copies of like elements' compounds, so a missing competing phase is likelier than usual.", "Francium has no stable isotope, so this crystal is radioactive.", "The gap of a halide in r²SCAN is typically 25 to 35% too narrow, by our tests.", "With spin–orbit coupling a gap in r²SCAN is usually too narrow, so it needn't be nearer the real one than the gap without."], "values": {"formation_energy_eV_per_atom": -2.888, "energy_above_hull_meV_per_atom": 12, "band_gap_eV": 5.96, "gap_is_direct": false, "least_direct_gap_eV": 6.04, "density_g_per_cm3": 6.4, "volume_Å3_per_atom": 22.05, "magnetic_order": "none", "formation_energy_with_spin_orbit_eV_per_atom": -2.89, "band_gap_with_spin_orbit_eV": 5.83, "least_direct_gap_with_spin_orbit_eV": 5.88, "dimensions_of_bonding": 3, "is_polar": false, "nearest_neighbours_Å": {"Li–F": 1.87, "Fr–F": 2.98}, "neighbours": {"Fr1": "7 F at 3.02 to 3.14 Å", "Fr2": "9 F (5 at 2.98 to 3.18 and 4 at 3.63 to 3.74 Å)", "Li": "4 F (1 at 1.87 and 3 at 1.88 Å) [LiF₄ tetrahedron, angles 95 to 113°]", "F1": "2 Li at 1.88 Å (85° apart) and 6 Fr (2 at 3.06, 2 at 3.63 and 2 at 3.74 Å)", "F2": "1 Li at 1.87 Å and 5 Fr at 3.00 to 3.18 Å", "F3": "1 Li at 1.88 Å and 5 Fr at 2.98 to 3.18 Å"}, "shortest_distances_of_other_pairs_Å": {"Li–Li": 2.54, "Fr–Li": 3.59, "Fr–Fr": 3.86}, "lowest_mixture_of_other_formulas": [{"formula": "FrLiF2", "space_group": "C2/c", "share_of_atoms": 0.667, "formation_energy_eV_per_atom": -2.969, "structure_is_by_analogy": true}, {"formula": "FrF", "space_group": "Fm-3m", "share_of_atoms": 0.333, "formation_energy_eV_per_atom": -2.761, "structure_is_by_analogy": true}], "energy_above_that_mixture_meV_per_atom": 12}, "structure": {"cell": {"a": 12.228, "b": 6.24, "c": 8.602, "beta": 126.26}, "sites": [["Fr", "4i", 0.0779, 0, 0.3447], ["Fr", "4i", 0.3165, 0, 0.1902], ["Li", "4i", 0.3894, 0, 0.8316], ["F", "4g", 0, 0.2781, 0], ["F", "4i", 0.2167, 0, 0.777], ["F", "4i", 0.3844, 0, 0.6084]], "relaxed_in": "r²SCAN", "before_relaxation": {"source": "a guess, made by putting other elements into another crystal's structure, with its cell estimated from like compounds, by learned potentials and a fit to DFT's volumes", "space_group": "C2/m", "cell": {"a": 12.239, "b": 6.267, "c": 8.573, "beta": 126.19}, "sites": [["Fr", "4i", 0.0779, 0, 0.3436], ["Fr", "4i", 0.3149, 0, 0.1894], ["Li", "4i", 0.3882, 0, 0.8288], ["F", "4g", 0, 0.2735, 0], ["F", "4i", 0.2125, 0, 0.7729], ["F", "4i", 0.3845, 0, 0.6017]]}}, "notes_on_the_results": {"notes": ["DFT reaches this structure both by itself and after a learned potential has taken the relaxation's first steps. No distortion of lower symmetry was looked for, except any that an order of spins or orbitals brings, so the crystal may be unstable against one.", "Through its 4 F, Li shares an edge with 1 Li. That count leaves out Fr.", "The relaxed crystal is itself among the listed phases, one built by analogy with a form of Cs₂LiF₃.", "No moments survive from a start with parallel spins.", "The band gap is indirect, from the zone-boundary point k = (1, 0, 0) to Γ. The least direct gap lies at Γ. Here k is in the reciprocal axes of the conventional cell."]}, "run_times": {"relaxation_and_ground_state": ["The learned potential PET-MAD, first guess at the structure, which DFT may not use (12 atoms): 16 s on 4 vCPUs (AMD EPYC).", "r²SCAN single point, 4 runs (12 atoms): from 8 s (30 k-points) to 63 s (36 k-points, spin-polarised) on 4 vCPUs, summing to 2.6 min.", "r²SCAN relaxation, 2 runs (12 atoms): 64 s (30 k-points, 5 steps) and 1.8 min (36 k-points, 8 steps) on 4 vCPUs (Intel Xeon).", "r²SCAN single point with band energies (12 atoms, 36 k-points, bands at 90 k-points): 8 s on 16 vCPUs (AMD EPYC).", "r²SCAN single point with band energies (12 atoms, 36 k-points, bands at 35 k-points): 39 s on 4 vCPUs (Intel Xeon).", "r²SCAN+SOC single point with band energies, 2 runs (12 atoms, 30 k-points): 62 s (bands at 11 k-points) and 3.1 min (with a search for the band edges over many further k-points) on 16 vCPUs (Intel Xeon).", "Together these used 94 vCPU-minutes."]}}